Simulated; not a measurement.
{"material": "P2₁/m Ta₂Se₃(10-1) on Pnma SrCaSi(100)", "family": "metals on semiconductors and insulators", "design": {"substrate": "SrCaSi", "film": "Ta2Se3", "fit": 1}, "method": "One abrupt interface between two stoichiometric slabs in vacuum, at 0 K, with the film strained to the substrate. Indices are on the axes of each space group's standard setting. Each crystal was relaxed beforehand in r²SCAN+rVV10 in VASP. The learned potential PET-MAD ranked its faces and endings, and with D3 chose the arrangement, and but for magnetic metals and some other magnets set the film's thinning and inner displacements and each slab's far face, which DFT holds as they are. r²SCAN+rVV10 in our DFT code (PAW, 480 eV, dipole correction) relaxed up to 6 Å on each side of the interface, and the same atoms of each slab alone, for up to three pairs of endings. The values are those of the pair with the highest work of separation less the cost of its two cuts, which is the potential's less what the bare slabs gain in DFT. Band edges are those of the unstrained bulk crystals in HSE06, plus any spin–orbit shift from r²SCAN in VASP, lined up by the atoms' potentials in each slab's middle, and followed to the interface along any field there.", "check_against_measurements": {"summary": "The barriers were compared with published measurements on 249 pairs, whatever face was measured and with a pair's two barriers related by its measured gap, and were 0.45 eV off for electrons and 0.53 for holes (root mean square), with the largest misses on wide gaps. Their differences between two substrates under one metal beat predicting none, though for electrons only narrowly without the gaps of over 5 eV, but those between two metals on one substrate didn't: they were 0.44 eV off against 0.38, though 70% of those measured at 0.2 eV or more had the right sign. The works were compared with those of 62 pairs, mostly from liquid drops on ceramics or glass and then raised by 28% (the median by which the solid metals' calculated surface energies exceed their liquids' measured surface tensions), and were 0.76 J/m² too high on average, most of all on nitrides, SiC and diamond, and their differences were worse than predicting none (1.04 against 0.54 J/m²). The dipole is unchecked. Where two metals' barriers were calculated to differ by 0.65 eV or more, the measured difference was typically a third of that, so a ranking of metals is the calculation's, and may not hold in real contacts. The 25 electron barriers that were calculated at 0.6 eV or less, with 1.5 eV or more for holes, were 0.5 eV too low on average. About a fifth of the library was added after this comparison: most of its magnets, ordered alloys and semimetals, every crystal of over 24 atoms, and those with Pr, Nd or a noble gas. Eleven electron barriers with those metals, seven of them Cr's, were then 0.77 eV off, or 0.43 without Cr on BN, which was 2.2 eV too low. Three more were stopped unfinished.", "properties": {"electron barrier": {"bar": "missed, with an error in a change of substrate of 0.63 eV, against a bar of 0.40 and 1.31 for predicting no change", "least_change_taken_as_resolved": "0.65 eV"}, "hole barrier": {"bar": "missed, with an error in a change of substrate of 0.80 eV, against a bar of 0.40 and 1.71 for predicting no change", "least_change_taken_as_resolved": "0.8 eV"}}, "failed": {"a barrier's change between two metals on one substrate": "an error of 0.44 eV, against a bar of 0.40 and 0.38 for predicting no change", "work of separation": "an error in a change of 1.04 J/m², against a bar of 0.45 and 0.54 for predicting no change"}}, "known_limit": "Against measurements of liquid metals on crystals with a gap, this method's works of separation did worse than predicting no change. They are those of ideal, clean faces, and can be many times the measured ones, above all on diamond, SiC and nitrides.", "warnings": ["Nothing tests how far the two crystals would react in time, or whether this interface could be grown. Other faces, endings or oxygen contents can give very different values."], "caution": "Some of these results are doubtful; see the notes after them.", "substrate": {"formula": "SrCaSi", "space_group": "Pnma", "lattice_lengths_A": [8.066, 4.911, 9.105], "face": "(100)", "cells_in_the_ending": 1, "outer_planes_before_relaxing": "Sr, Ca at 1.0 Å, Si₂ at 1.8 Å, Ca at 2.7 Å", "on_the_relaxed_bare_face": "each element's outermost atom lies at a depth of 0.0 Å for Sr, 0.6 Å for Ca and 1.2 Å for Si", "hse06_gap_eV": 0.84, "r2scan_rvv10_gap_without_spin_orbit_coupling_eV": 0.67, "spin_orbit_coupling_included": true, "bare_ionisation_energy_eV": 2.45, "bare_electron_affinity_eV": 1.61}, "film": {"formula": "Ta2Se3", "space_group": "P2_1/m", "lattice_lengths_A": [6.552, 3.415, 9.216], "face": "(10-1)", "cells_in_the_ending": 1, "outer_planes_before_relaxing": "Se₂, Se at 0.5 Å, Ta at 0.8 Å, Ta₂ at 1.8 Å", "on_the_relaxed_bare_face": "each element's outermost atom lies at a depth of 0.0 Å for Se and 1.1 Å for Ta", "note": "The lattice lengths are the unstrained crystal's, and the bare levels the strained film's.", "bare_work_function_eV": 4.6}, "fit": "4 cells of Ta₂Se₃(10-1) on 3 of SrCaSi(100), with [111] along [011], in 134.1 Å² and 188 atoms; the film is strained by +3.7% and −4.5% in the plane and +0.1% along its normal", "values": {"electron_barrier_eV": 0.73, "hole_barrier_eV": 0.11, "work_of_separation_J_per_m2": 0.78, "shortest_distance_across_A": 2.97, "interface_dipole_eV": 2.26}, "standard_errors": {"electron_barrier_eV": 0.2, "hole_barrier_eV": 0.2, "interface_dipole_eV": 0.2}, "definitions": {"electron_barrier_eV": "The substrate's conduction edge less the Fermi level.", "hole_barrier_eV": "The Fermi level less the substrate's valence edge.", "work_of_separation_J_per_m2": "The energy to part the interface into two relaxed slabs, with the film still strained.", "shortest_distance_across_A": "The shortest distance between an atom of the substrate and one of the film.", "interface_dipole_eV": "How far joining raises the film's levels against the substrate's, from where a common vacuum level puts them.", "standard_errors": "Rough allowances for tied endings, a field in a slab, charge in r²SCAN's bands or a semimetal's gap on the k-mesh. They aren't statistical, and leave out the method's own error."}, "search": ["the learned potential PET-MAD, with D3's dispersion, relaxed 32 placings, and has a work of separation of 0.97 J/m² for this one", "SrCaSi ends, before relaxing and in one cell of its face, in Sr, Ca at 1.0 Å, Si₂ at 1.8 Å, Ca at 2.7 Å", "Ta₂Se₃ ends, before relaxing and in one cell of its face, in Se₂, Se at 0.5 Å, Ta at 0.8 Å, Ta₂ at 1.8 Å"], "other_endings": [], "bonding": "shortest distance across 2.97 Å (Se–Sr, the film's atom first); contacts within 1.17 times their covalent radii and 0.7 Å of both atoms' shortest: Se–Sr 6.0 per nm² at 2.97–3.51 Å, Se–Ca 5.2 per nm² at 3.01–3.33 Å, Ta–Sr 0.7 per nm² at 3.43 Å", "structure": {"cell_A": [[4.911, 9.105, 0.0], [-9.822, 9.105, 0.0], [0.0, 0.0, 50.4]], "symbols": "Sr Ca Si Si Ca Sr Sr Ca Si Si Ca Sr Sr Ca Si Si Ca Sr Sr Ca Si Si Ca Sr Sr Ca Si Si Ca Sr Sr Ca Si Si Ca Sr Sr Ca Si Si Ca Sr Sr Ca Si Si Ca Sr Sr Ca Si Si Ca Sr Sr Ca Si Si Ca Sr Sr Ca Si Si Ca Sr Sr Ca Si Si Ca Sr Sr Ca Si Si Ca Sr Sr Ca Si Si Ca Sr Sr Ca Si Si Ca Sr Sr Ca Si Si Ca Sr Sr Ca Si Si Ca Sr Sr Ca Si Si Ca Sr Se Se Se Ta Ta Ta Ta Se Se Se Se Se Se Ta Ta Ta Ta Se Se Se Se Se Se Ta Ta Ta Ta Se Se Se Se Se Se Ta Ta Ta Ta Se Se Se Se Se Se Ta Ta Ta Ta Se Se Se Se Se Se Ta Ta Ta Ta Se Se Se Se Se Se Ta Ta Ta Ta Se Se Se Se Se Se Ta Ta Ta Ta Se Se Se", "substrate_atoms": 108, "positions_from_the_learned_potential_A": [[-3.68, 16.51, 7.65], [-3.69, 12.75, 8.28], [-1.23, 14.68, 8.89], [-3.69, 10.05, 9.47], [-6.14, 8.55, 10.04], [-1.23, 12.03, 11.0], [-3.68, 15.3, 11.37], [-3.68, 9.77, 12.46], [-6.14, 8.14, 13.09], [-3.68, 12.69, 13.36], [-1.23, 14.33, 14.05], [-1.23, 10.74, 15.07], [-3.68, 16.58, 15.42], [-3.68, 12.98, 16.43], [-1.23, 14.62, 17.12], [-3.68, 10.07, 17.4], [-6.14, 8.43, 18.08], [-1.23, 12.02, 19.1], [-3.68, 15.29, 19.45], [-3.68, 9.78, 20.47], [-6.14, 8.14, 21.16], [-3.68, 12.69, 21.43], [-1.23, 14.33, 22.12], [-1.23, 10.74, 23.14], [-3.68, 16.58, 23.48], [-3.68, 12.98, 24.5], [-1.23, 14.62, 25.19], [-3.68, 10.07, 25.46], [-6.13, 8.44, 26.09], [-1.22, 12.12, 27.27], [-3.57, 15.27, 27.76], [-3.68, 9.66, 28.55], [-6.12, 8.14, 29.0], [-3.8, 12.61, 29.43], [-5.48, 6.04, 31.0], [-1.27, 11.15, 30.92], [1.23, 7.4, 7.65], [1.22, 3.65, 8.28], [-6.14, 14.68, 8.89], [-8.6, 10.05, 9.47], [3.68, 8.55, 10.04], [-6.14, 12.03, 11.0], [1.23, 6.2, 11.37], [-8.59, 9.77, 12.46], [3.68, 8.14, 13.09], [1.23, 3.59, 13.36], [-6.14, 14.33, 14.05], [-6.14, 10.74, 15.07], [1.23, 7.47, 15.42], [1.23, 3.88, 16.43], [-6.14, 14.62, 17.12], [-8.59, 10.07, 17.4], [3.68, 8.43, 18.08], [-6.14, 12.02, 19.1], [1.23, 6.19, 19.45], [-8.59, 9.78, 20.47], [3.68, 8.14, 21.16], [1.23, 3.59, 21.43], [-6.14, 14.33, 22.12], [-6.14, 10.74, 23.14], [1.23, 7.47, 23.48], [1.23, 3.88, 24.5], [-6.14, 14.62, 25.19], [-8.59, 10.07, 25.46], [3.69, 8.41, 26.13], [-6.15, 12.08, 27.24], [1.17, 6.18, 27.63], [-8.59, 9.67, 28.5], [3.69, 8.11, 29.05], [1.2, 3.53, 29.4], [-6.19, 14.56, 30.42], [-6.2, 10.83, 30.96], [-3.68, 7.4, 7.65], [-3.69, 3.65, 8.28], [-1.23, 5.57, 8.89], [1.23, 10.05, 9.47], [-1.23, 8.55, 10.04], [-1.23, 2.92, 11.0], [-3.68, 6.2, 11.37], [1.23, 9.77, 12.46], [-1.23, 8.14, 13.09], [-3.68, 3.59, 13.36], [-1.23, 5.23, 14.05], [-1.23, 1.63, 15.07], [-3.68, 7.47, 15.42], [-3.68, 3.88, 16.43], [-1.23, 5.52, 17.12], [1.23, 10.07, 17.4], [-1.23, 8.43, 18.08], [-1.23, 2.92, 19.1], [-3.68, 6.19, 19.45], [1.23, 9.78, 20.47], [-1.23, 8.14, 21.16], [-3.68, 3.59, 21.43], [-1.23, 5.23, 22.12], [-1.23, 1.63, 23.14], [-3.68, 7.47, 23.48], [-3.68, 3.88, 24.5], [-1.23, 5.52, 25.19], [1.23, 10.07, 25.46], [-1.23, 8.46, 26.13], [-1.25, 2.96, 27.3], [-3.64, 6.17, 27.64], [1.21, 9.66, 28.59], [-1.25, 8.1, 29.08], [-3.67, 3.54, 29.48], [-1.14, 5.42, 30.74], [-1.12, 1.54, 31.07], [-0.35, 4.01, 42.65], [-6.46, 14.12, 42.75], [4.39, 8.18, 42.3], [-7.83, 8.39, 41.81], [1.88, 3.8, 41.05], [2.57, 6.61, 40.91], [-4.87, 17.92, 39.77], [-7.21, 9.09, 39.48], [1.09, 5.39, 39.24], [-5.1, 15.38, 39.13], [-4.78, 17.93, 36.92], [1.35, 2.86, 36.78], [2.33, 6.03, 36.52], [-4.92, 15.4, 36.16], [-7.8, 8.57, 35.05], [0.89, 4.42, 34.89], [2.92, 6.68, 34.15], [-4.41, 16.0, 33.55], [-8.27, 10.09, 33.05], [-6.93, 13.37, 33.1], [-7.72, 10.84, 42.65], [-4.01, 11.84, 42.75], [-2.98, 15.01, 42.3], [-5.37, 6.11, 41.81], [-5.48, 10.63, 41.05], [-4.8, 13.44, 40.91], [-2.42, 15.64, 39.77], [-4.76, 6.81, 39.48], [-6.27, 12.22, 39.24], [-2.64, 13.1, 39.13], [-2.28, 15.68, 36.79], [-6.01, 9.67, 36.48], [-5.11, 12.85, 36.46], [-2.54, 13.13, 36.22], [-4.84, 6.09, 35.03], [-6.92, 11.42, 34.86], [-4.39, 13.54, 34.13], [-1.87, 13.71, 33.65], [-5.81, 7.85, 33.39], [-4.51, 11.06, 33.41], [-5.26, 8.57, 42.65], [-1.55, 9.57, 42.75], [-0.52, 12.73, 42.3], [-2.92, 3.83, 41.81], [-3.03, 8.36, 41.05], [-2.35, 11.16, 40.91], [0.04, 13.37, 39.77], [-2.3, 4.53, 39.48], [-3.82, 9.94, 39.24], [-0.19, 10.82, 39.13], [0.13, 13.38, 36.93], [-3.55, 7.4, 36.8], [-2.59, 10.57, 36.57], [-0.01, 10.84, 36.21], [-2.87, 4.04, 35.07], [-4.03, 8.94, 34.91], [-1.98, 11.23, 34.24], [0.53, 11.45, 33.61], [-3.26, 5.58, 33.03], [-2.03, 8.85, 33.14], [-2.8, 6.29, 42.65], [0.91, 7.29, 42.75], [1.93, 10.45, 42.3], [-0.46, 1.56, 41.81], [-0.57, 6.08, 41.05], [0.11, 8.89, 40.91], [2.49, 11.09, 39.77], [0.15, 2.26, 39.48], [-1.36, 7.66, 39.24], [2.27, 8.55, 39.13], [2.64, 11.13, 36.81], [-1.08, 5.13, 36.49], [-0.2, 8.28, 36.48], [2.36, 8.57, 36.21], [0.05, 1.55, 35.05], [-1.98, 6.88, 34.87], [0.49, 8.97, 34.15], [3.0, 9.17, 33.71], [-0.9, 3.35, 33.43], [0.39, 6.53, 33.27]], "relaxed_positions_A": [[-3.68, 16.51, 7.65], [-3.69, 12.75, 8.28], [-1.23, 14.68, 8.89], [-3.69, 10.05, 9.47], [-6.14, 8.55, 10.04], [-1.23, 12.03, 11.0], [-3.68, 15.3, 11.37], [-3.68, 9.77, 12.46], [-6.14, 8.14, 13.09], [-3.68, 12.69, 13.36], [-1.23, 14.33, 14.05], [-1.23, 10.74, 15.07], [-3.68, 16.58, 15.42], [-3.68, 12.98, 16.43], [-1.23, 14.62, 17.12], [-3.68, 10.07, 17.4], [-6.14, 8.43, 18.08], [-1.23, 12.02, 19.1], [-3.68, 15.29, 19.45], [-3.68, 9.78, 20.47], [-6.14, 8.14, 21.16], [-3.68, 12.69, 21.43], [-1.23, 14.33, 22.12], [-1.23, 10.74, 23.14], [-3.68, 16.58, 23.48], [-3.68, 12.98, 24.5], [-1.23, 14.62, 25.19], [-3.68, 10.07, 25.46], [-6.13, 8.41, 26.09], [-1.22, 12.09, 27.23], [-3.56, 15.24, 27.75], [-3.67, 9.66, 28.54], [-6.11, 8.1, 29.02], [-3.82, 12.58, 29.49], [-5.53, 5.98, 31.02], [-1.27, 11.11, 30.89], [1.23, 7.4, 7.65], [1.22, 3.65, 8.28], [-6.14, 14.68, 8.89], [-8.6, 10.05, 9.47], [3.68, 8.55, 10.04], [-6.14, 12.03, 11.0], [1.23, 6.2, 11.37], [-8.59, 9.77, 12.46], [3.68, 8.14, 13.09], [1.23, 3.59, 13.36], [-6.14, 14.33, 14.05], [-6.14, 10.74, 15.07], [1.23, 7.47, 15.42], [1.23, 3.88, 16.43], [-6.14, 14.62, 17.12], [-8.59, 10.07, 17.4], [3.68, 8.43, 18.08], [-6.14, 12.02, 19.1], [1.23, 6.19, 19.45], [-8.59, 9.78, 20.47], [3.68, 8.14, 21.16], [1.23, 3.59, 21.43], [-6.14, 14.33, 22.12], [-6.14, 10.74, 23.14], [1.23, 7.47, 23.48], [1.23, 3.88, 24.5], [-6.14, 14.62, 25.19], [-8.59, 10.07, 25.46], [3.69, 8.39, 26.13], [-6.14, 12.03, 27.19], [1.18, 6.15, 27.63], [-8.58, 9.65, 28.48], [3.69, 8.06, 29.07], [1.21, 3.48, 29.44], [-6.17, 14.48, 30.39], [-6.17, 10.74, 30.96], [-3.68, 7.4, 7.65], [-3.69, 3.65, 8.28], [-1.23, 5.57, 8.89], [1.23, 10.05, 9.47], [-1.23, 8.55, 10.04], [-1.23, 2.92, 11.0], [-3.68, 6.2, 11.37], [1.23, 9.77, 12.46], [-1.23, 8.14, 13.09], [-3.68, 3.59, 13.36], [-1.23, 5.23, 14.05], [-1.23, 1.63, 15.07], [-3.68, 7.47, 15.42], [-3.68, 3.88, 16.43], [-1.23, 5.52, 17.12], [1.23, 10.07, 17.4], [-1.23, 8.43, 18.08], [-1.23, 2.92, 19.1], [-3.68, 6.19, 19.45], [1.23, 9.78, 20.47], [-1.23, 8.14, 21.16], [-3.68, 3.59, 21.43], [-1.23, 5.23, 22.12], [-1.23, 1.63, 23.14], [-3.68, 7.47, 23.48], [-3.68, 3.88, 24.5], [-1.23, 5.52, 25.19], [1.23, 10.07, 25.46], [-1.23, 8.43, 26.13], [-1.25, 2.94, 27.26], [-3.66, 6.13, 27.66], [1.23, 9.68, 28.59], [-1.22, 8.09, 29.12], [-3.65, 3.52, 29.56], [-1.13, 5.39, 30.76], [-1.07, 1.49, 31.06], [-0.38, 3.97, 42.7], [-6.49, 14.08, 42.8], [4.36, 8.14, 42.35], [-7.86, 8.35, 41.86], [1.85, 3.76, 41.1], [2.53, 6.57, 40.96], [-4.9, 17.88, 39.82], [-7.24, 9.05, 39.53], [1.06, 5.35, 39.29], [-5.13, 15.34, 39.18], [-4.81, 17.93, 36.92], [1.32, 2.88, 36.8], [2.34, 6.04, 36.52], [-4.94, 15.41, 36.14], [-7.77, 8.58, 35.07], [0.84, 4.45, 34.92], [2.92, 6.7, 34.13], [-4.4, 16.02, 33.59], [-8.25, 10.09, 33.06], [-6.96, 13.4, 33.12], [-7.75, 10.8, 42.7], [-4.04, 11.8, 42.8], [-3.01, 14.97, 42.35], [-5.41, 6.07, 41.86], [-5.52, 10.59, 41.1], [-4.83, 13.4, 40.96], [-2.45, 15.6, 39.82], [-4.79, 6.77, 39.53], [-6.31, 12.18, 39.29], [-2.67, 13.06, 39.18], [-2.33, 15.67, 36.83], [-6.03, 9.71, 36.55], [-5.09, 12.88, 36.48], [-2.53, 13.12, 36.21], [-4.82, 6.08, 35.03], [-6.97, 11.42, 34.87], [-4.4, 13.54, 34.13], [-1.88, 13.71, 33.64], [-5.8, 7.85, 33.37], [-4.52, 11.06, 33.41], [-5.29, 8.53, 42.7], [-1.58, 9.53, 42.8], [-0.56, 12.69, 42.35], [-2.95, 3.79, 41.86], [-3.06, 8.32, 41.1], [-2.38, 11.12, 40.96], [0.01, 13.33, 39.82], [-2.33, 4.49, 39.53], [-3.85, 9.9, 39.29], [-0.22, 10.78, 39.18], [0.1, 13.38, 36.94], [-3.6, 7.4, 36.82], [-2.59, 10.59, 36.6], [-0.04, 10.85, 36.21], [-2.86, 4.03, 35.08], [-4.08, 8.96, 34.94], [-1.98, 11.23, 34.24], [0.52, 11.45, 33.64], [-3.25, 5.56, 33.03], [-2.06, 8.87, 33.17], [-2.84, 6.25, 42.7], [0.87, 7.25, 42.8], [1.9, 10.41, 42.35], [-0.5, 1.52, 41.86], [-0.6, 6.04, 41.1], [0.08, 8.85, 40.96], [2.46, 11.05, 39.82], [0.12, 2.22, 39.53], [-1.39, 7.63, 39.29], [2.24, 8.51, 39.18], [2.59, 11.12, 36.86], [-1.1, 5.17, 36.55], [-0.18, 8.31, 36.51], [2.36, 8.56, 36.2], [0.07, 1.56, 35.05], [-2.05, 6.89, 34.89], [0.49, 8.96, 34.17], [3.02, 9.2, 33.73], [-0.89, 3.36, 33.39], [0.38, 6.54, 33.25]], "largest_force_eV_per_A": 0.036}, "notes_on_the_results": {"warnings": ["The Fermi level has reached r²SCAN's own valence band, whose carriers hold it back, so the barriers are less sure. The edges are read just behind the relaxed atoms.", "The joined cell has rearranged, moving an atom of Ca in SrCaSi by 1.3 Å, and another search could end elsewhere."]}, "run_times": ["structure search with the learned potential PET-MAD and D3 (188 atoms): 227 s on 16 vCPUs (Intel Xeon).", "r²SCAN+rVV10 potentials and edges of a bulk crystal in our DFT code (12 atoms): 6 s on 16 vCPUs (AMD EPYC).", "HSE06 band edges of a bulk crystal in our DFT code (12 atoms): 9 s on 16 vCPUs (AMD EPYC).", "r²SCAN+rVV10 relaxation of a slab in our DFT code, 3 runs (80 to 188 atoms): 120 to 970 s each on 16 vCPUs (Intel Xeon).", "r²SCAN+rVV10 single point of a slab in our DFT code (188 atoms): 802 s on 60 vCPUs (AMD EPYC).", "r²SCAN+rVV10 single point of a slab in our DFT code, 2 runs (80 to 108 atoms): 191 to 248 s each on 16 vCPUs (Intel Xeon)."]}